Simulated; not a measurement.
{"series": "Local modes of C_As–v_As(0) across hosts", "what_changes": "the host", "about": "These values are gathered from the members' own records, and the series may have further members that aren't given here. A pair of members is compared in the methods that have both. The methods disagree on it if two put it in opposite orders, each by more than any stated margin, and it's otherwise too close to tell if one is within that margin. Signs are counted likewise. A percentage is null where the mean size is within the margin. Agreement between methods doesn't show that they're right.", "quantities": [{"quantity": "the harmonic wavenumber of the highest local vibrational mode of the defect's light atoms and their neighbours, in cm⁻¹", "methods_and_checks": ["Plane-wave PAW DFT in VASP, by finite displacements, in cells of 64 to 224 sites. Each method relaxes the defect itself, on one fixed lattice. A mode counts as local only outside the host's phonon bands, so a defect with none may still vibrate faster than one whose mode lies in a gap between them. Another method's value is for the mode that is highest in r²SCAN, though it may not be that method's own highest. It's r²SCAN's value times their ratio, which may be from a smaller cell or fewer k-points. A small v is a vacancy. For modes of heavier atoms, r²SCAN passed a check against 45 measured lines in semiconductors, with none in an oxide. It found no mode for one. Its harmonic values of the rest were 2.0% off on average and 9% at worst, and its changes between defects in one host were 8% off, with the right sign in 269 of the 270 that were over 3%. HSE06 was about 2% off, and PBEsol and RPBE 3 to 4% too low."], "members": [{"member": "zinc-blende AlAs", "note": "In r²SCAN it lies 69% above the host's phonon bands. The light atom with the largest share is C (80%), which is nearest to Al at 1.96 Å and Al at 2.04 Å.", "r²SCAN": 683.0, "HSE06": 688.0, "PBEsol": 676.0, "RPBE": 682.0}, {"member": "zinc-blende GaAs", "note": "In r²SCAN it lies 116% above the host's phonon bands. The light atom with the largest share is C (93%), which is nearest to Ga at 1.99 Å and Ga at 2.06 Å.", "r²SCAN": 616.0, "HSE06": 626.0, "PBEsol": 604.0, "RPBE": 605.0}], "agreement": {"margin": 10.0, "all methods": {"on_each_member's_sign": {"agree": 2, "disagree": 0}, "on_each_pair's_order": {"agree": 1, "disagree": 0}}, "HSE06 against r²SCAN": {"on_each_member's_sign": {"agree": 2, "disagree": 0}, "on_each_pair's_order": {"agree": 1, "disagree": 0}, "mean_difference": 7.5, "mean_absolute_difference_as_percent_of_the_mean_size": 1.2, "mean_absolute_difference_in_changes_between_members_as_percent_of_their_mean_size": 7.5}, "PBEsol against r²SCAN": {"on_each_member's_sign": {"agree": 2, "disagree": 0}, "on_each_pair's_order": {"agree": 1, "disagree": 0}, "mean_difference": -9.5, "mean_absolute_difference_as_percent_of_the_mean_size": 1.5, "mean_absolute_difference_in_changes_between_members_as_percent_of_their_mean_size": 7.5}, "RPBE against r²SCAN": {"on_each_member's_sign": {"agree": 2, "disagree": 0}, "on_each_pair's_order": {"agree": 1, "disagree": 0}, "mean_difference": -6.0, "mean_absolute_difference_as_percent_of_the_mean_size": 0.9, "mean_absolute_difference_in_changes_between_members_as_percent_of_their_mean_size": 14.9}}}]}